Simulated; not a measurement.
{"film": "amorphous Ga–Zn oxide (Ga:Zn = 5:1)", "defect": "one F in place of an O", "series": "F atoms in place of O in amorphous Ga–Zn oxide (Ga:Zn = 5:1), from site to site", "method": "Plane-wave PAW DFT in our DFT code, at the one k-point (¼, ¼, ¼) and at the film's own fixed lattice. r²SCAN found the structures, with the middle of a smooth cutoff at 330 eV in the searches and then at 540 eV. HSE06, DD-PBE0 and HISS are single points at those structures, at 510 eV. DD-PBE0 has 1/ε∞ = 0.309 of exact exchange, by the film's calculated ε∞, and HISS is a double range-separated hybrid. An even number of electrons was relaxed without spin, and then tested for a lower magnetic state in r²SCAN, but not in the hybrids. \"HSE06, relaxed\" is no single point, but has each structure converged again in HSE06. At each charge DFT relaxed starting structures about the site. Where a first round of those gave a form of the wanted sort, with an even number of electrons, a learned potential proposed more. The lowest form of that sort was taken, which needn't be the lowest in the cell. Where hops were searched, it then settled, step by step, into any lower minimum that it reaches with its charge kept, either over less than 0.2 eV or, if that minimum is no hop away, by a way no higher than its lowest hop. The film wasn't annealed about it. At +1 it's the ion F⁻ at the chosen O's site, or within 2.5 Å of it. At −1, r²SCAN searched for a form that traps two further electrons on metals, of which one lies within 4.2 Å of that site or of the ion. Where there is none, or the level (+1/−1) lies over the conduction edge, it's a shallow donor as far as this search shows, and any such trap is at most metastable. Its starts had the ion at or beside its site, so that form and level are for an ion that has had no time to diffuse away. Parting into a neutral vacancy and a distant ion is often lower, and is estimated apart, where both were calculated. That adds the vacancy's formation energy to that of the added ion that is its cell's lowest in r²SCAN, with no interaction or barrier. Charge 0 wasn't searched, since all three traps of one electron that we tested gave it to the band in a larger cell. A hop moves the defect by over 1.5 Å, or changes which anions are bonded to each other. It keeps its charge all the way, and in r²SCAN has a barrier back of at least 0.15 eV. Ways on which the charge leaves for a band weren't aimed at, and don't count. A move of under 2.5 Å counts only if the ion both loses a metal and gains one. Changing places with an O was hardly searched. A hop may only cross the void that it's in, and leaving that can take several times as much, so the lowest doesn't show how mobile it is. Its hops were aimed at places between the film's atoms. Most leave its own site vacant, though an O may move in. Those by way of a second vacancy, which may be far lower, weren't searched. A hop's barrier is r²SCAN's highest saddle over the start, with no zero-point energy or correction for images. Where it has several, those within 0.1 eV of that one were tested too, and some lower ones, as where its prefactor is large. Its rate adds the waiting time over any of them that lengthens the wait by a quarter or more in some method. An untested one may still be the slowest. A rate is along that one way, and counts no time in any minimum but the start. A hop's end may fall further. A single hop may be undone, so these aren't the activation energies of diffusion. Climbing-image nudged elastic bands (NEBs) ran towards the likeliest neighbouring minima. A saddle was sought at each hump, and any that converged was relaxed down both sides, until saddles, or NEBs with no hump, joined the two ends, or a few rounds had run. The lowest hops found are given, with each sort of end in turn. Rates are from harmonic transition-state theory with quantum modes and no thermal expansion, times Skodje and Truhlar's tunnelling factor for a parabolic barrier. A prefactor is one saddle's rate divided by exp(−barrier/kT), so it includes the zero-point energy, which the barrier leaves out. Every method's rate has r²SCAN's prefactor, in which any other mode within 15 cm⁻¹ of zero counts as 15. The modes are the whole cell's, at the lower cutoff. Structures and charges are r²SCAN's. A way that was still unjoined after a few rounds of NEBs was dropped, unless those put it under every joined hop, in which case more were run. In, Ga and Zn count as bonded to O, F or N within 2.65, 2.35 and 2.5 Å, and to Cl within 0.35 more. Two anions are bonded within 2.1 Å, or 2.3 with Cl. A metal's count of O leaves out an added O₂. Its bond to O is broken or made if it passes that length by 0.15 Å on both sides.", "film's_making": "The film is modelled by 8 cubic, periodic and stoichiometric cells of 174 atoms, with no surface and no hydrogen of their own. A learned potential cooled each from a melt, at 10 K/ps from 1,900 to 700 K, at no pressure. r²SCAN relaxed the cells to zero pressure, though a cube keeps a shear stress of about 1 GPa, and aged them: it put a vacancy (neutral, and +2) or a proton at each O, or a hydride beside each metal atom, relaxed, undid that and relaxed again, and kept any form that was over 0.04 eV lower with no O–O or metal–metal bond. A wider search can still find lower ones. A sputtered or ALD film isn't made so, and its structure may differ.", "known_errors": "At 14 sites of seven such defects in two compositions, r²SCAN's search was repeated with about twice the starts and paths. Two, of F and Cl in an O's place, found lower starts and hadn't ended. Of the others' 14 lowest barriers, eight stayed within 0.05 eV, and six fell, by 3 to 23%, so a lower hop is often missed. Converged again in cells four times as large, in r²SCAN at the lower cutoff, 13 barriers moved by 0.06 eV (root mean square; 4% of their mean), and one of them by about 20%. Another, which moves 26 atoms, didn't converge there. At the same structures, 94 r²SCAN barriers, none of them O₂'s, differed in VASP by 0.05 eV (root mean square; 4% of their mean), and the oxide ion's by 9%. Against the RPA at the same structures, 131 barriers of F, Cl, N₂ and the oxide ion differed by 8% in r²SCAN, 4% in HSE06, 5% in DD-PBE0 and 14% in HISS (root mean squares, over their mean of 1.3 eV). These defects' prefactors weren't tested, and nor was the harmonic approximation.", "lab_check": "We know of no measured barrier or rate that is surely this defect's, so these values are unchecked.", "cell": {"atoms": "Ga60 Zn12 O102", "side_Å": 12.83, "film's_density_g/cm³": 5.2}, "site": "cell 3, site 145 (Ga3), an O that was chosen at random, apart from its cell's others", "charges": [{"charge": "+1", "start": {"it_is": "a fluoride ion", "its_anions": [{"atom": "F", "its_metals_(and_how_many_O_each_has)": "Ga at 1.92 Å (3 O), Ga at 1.95 Å (4 O)", "Bader_charge_e": -0.78}]}, "search": "108 relaxations at neighbouring places, 59 NEBs and 64 saddles, some of which may be the same", "hops": [{"hop": "F moves to another place", "its_move_Å": 2.03, "its_metals": {"kept": "Ga", "lost": "Ga", "gained": "Ga"}, "from_its_site_at_the_start_and_the_end_Å": [0.2, 2.1], "an_O_ends_within_1_Å_of_where_it_was": false, "saddles_on_the_way": 1, "film's_change": {"furthest_move": "F by 2.03 Å", "move_over_0.5_Å": "1 F, 3 O and 2 Ga", "bonds_broken": "3 Ga–O and 1 Zn–O", "bonds_made": "2 Ga–O and 2 Zn–O"}, "saddle": {"its_unstable_mode_moves_most": "F", "its_anions": [{"atom": "F", "its_metals_(and_how_many_O_each_has)": "Ga at 1.87 Å (3 O), Ga at 2.07 Å (4 O)", "Bader_charge_e": -0.78}], "atoms_within_3.5_Å_of_the_moving_F_xyz": "F 0.00 0.00 0.00; Ga 1.66 0.55 0.67; Ga -1.39 1.36 0.71; O -0.21 1.34 2.13; O -2.54 0.23 -0.09; O 1.67 1.90 -0.60; O 2.57 -0.74 -0.20; Ga -2.32 -1.46 0.56; O -1.17 -2.65 -0.23; O -1.77 -0.82 2.27; O -1.17 2.78 -0.53; Ga 1.66 1.23 -2.35; O 2.42 1.10 2.24; Ga -0.45 0.01 3.47", "imaginary_wavenumber_cm⁻¹": 94}, "end": {"it_is": "a fluoride ion", "its_anions": [{"atom": "F", "its_metals_(and_how_many_O_each_has)": "Ga at 1.86 Å (3 O), Ga at 2.05 Å (4 O)", "Bader_charge_e": -0.79}]}, "end_over_the_start_eV": {"r²SCAN": 0.63, "HSE06": 0.68, "DD-PBE0": 0.71, "HISS": 0.76, "HSE06, relaxed": 0.68}, "barrier_eV": {"r²SCAN": 0.97, "HSE06": 1.02, "DD-PBE0": 1.06, "HISS": 1.13, "HSE06, relaxed": 1.02}, "barrier's_range_across_methods": {"eV": 0.16, "percent_of_their_mean": 15}, "repeats": [{"method": "Exact exchange with RPA correlation in our DFT code, on r²SCAN's orbitals, with a screening cutoff of 200 eV and at the same k-point and structures. The program warns of so coarse a mesh, but in one InGaZnO₄ cell a 2×2×2 one moved a level and two barriers of vacancies or H by under 0.01 eV (about 1% of a barrier).", "barrier_eV": 1.03}], "zero-point_change_eV": -0.04, "rates": {"100 °C": {"prefactor_THz": 24.0, "log10_of_the_rate_per_second": {"r²SCAN": 0.3, "HSE06": -0.4, "DD-PBE0": -1.0, "HISS": -1.8, "HSE06, relaxed": -0.5}, "range_in_decades": 2.1}, "250 °C": {"prefactor_THz": 21.0, "log10_of_the_rate_per_second": {"r²SCAN": 4.0, "HSE06": 3.5, "DD-PBE0": 3.1, "HISS": 2.5, "HSE06, relaxed": 3.5}, "range_in_decades": 1.5}, "400 °C": {"prefactor_THz": 20.0, "log10_of_the_rate_per_second": {"r²SCAN": 6.1, "HSE06": 5.7, "DD-PBE0": 5.4, "HISS": 4.9, "HSE06, relaxed": 5.6}, "range_in_decades": 1.2}}}], "barriers_of_the_other_hops_that_were_found,_in_r²SCAN_at_the_lower_cutoff_eV": [0.98, 1.32, 1.41, 2.38], "notes": ["While its hops were searched, it settled 0.77 eV under the first search's lowest form, in r²SCAN, and they start from there.", "r²SCAN's search also met a minimum 0.29 eV under the start, with the defect 3.0 Å away and 17 of the atoms moved by over 0.5 Å. That may be a gain of the film's own."]}], "note_on_the_runs": "A run of rough relaxations has up to four, with the time of all and the steps of the longest.", "run_times": ["rough r²SCAN relaxations of a search, in our DFT code, 30 runs (174 atoms): 227 to 1,823 s each on 4 vCPUs (AMD EPYC, Intel Xeon).", "rough r²SCAN bands, with their saddles and descents, in our DFT code, 59 runs (174 atoms): 279 to 6,280 s each on 4 vCPUs (AMD EPYC, Intel Xeon).", "r²SCAN saddle search and single point, in our DFT code (174 atoms): 654 s on 8 vCPUs (Intel Xeon).", "single points in HSE06, DD-PBE0, HISS, with the search for lower states, in our DFT code, 2 runs (174 atoms): 41 to 53 s each on one H100.", "HSE06 saddle search and single point, in our DFT code (174 atoms): 34 s on one H100.", "r²SCAN relaxation and single point, in our DFT code (174 atoms): 526 s on 8 vCPUs (Intel Xeon).", "HSE06 relaxation and single point, in our DFT code (174 atoms): 28 s on one H100.", "the whole cell's rough r²SCAN force constants, by finite differences, in our DFT code, 2 runs (174 atoms): 218 to 230 s each on one H100.", "single point with r²SCAN, then the RPA, in our DFT code, 2 runs (174 atoms): 88 to 89 s each on one H100."]}